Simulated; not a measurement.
{"series": "Diffusion of Na along grain boundaries of Ru (hcp)", "what_changes": "the boundary", "about": "These values are gathered from the members' own records, and the series may have further members that aren't given here. A pair of members is compared in the methods that have both. The methods disagree on it if two put it in opposite orders, each by more than any stated margin, and it's otherwise too close to tell if one is within that margin. Signs are counted likewise. A percentage is null where the mean size is within the margin. Agreement between methods doesn't show that they're right.", "quantities": [{"quantity": "activation energy in the easiest direction, in eV", "methods_and_checks": ["r²SCAN forms and saddles in the DFT code, from a learned potential's search, with the other methods as single points on those structures, scaled to their own lattices. They're at 0 K, with one defect in a small periodic cell. Each activation energy counts from the lowest state in its own cell, so a boundary that binds the mover can have a higher one than the crystal and still carry more. H, B, C, N and O were made to travel only as interstitials. This sort missed its lab check, of activation energies in metals. Differences between guests in one metal were off by 0.41 eV, or 148% of their measured size. Differences between metals' self-diffusion were off by 0.50 eV, or 54% of their measured size. Most guests' measurements are of the triple product, which includes segregation, and were compared with the route's top over the guest in the perfect crystal. The median of three of our higher-energy boundaries stood for a polycrystal. Each was taken in its easiest direction, though a real polycrystal needs the harder ones too."], "members": [{"member": "(10-11)[1-210] symmetric tilt boundary", "r²SCAN": 3.44, "PBEsol": 3.65, "RPBE": 3.21}, {"member": "(11-22)[1-100] symmetric tilt boundary", "r²SCAN": 3.55, "PBEsol": 3.75, "RPBE": 3.3}, {"member": "(10-12)[1-210] symmetric tilt boundary", "r²SCAN": 3.54, "PBEsol": 3.79, "RPBE": 3.27}, {"member": "(11-21)[1-100] symmetric tilt boundary", "r²SCAN": 3.21, "PBEsol": 3.46, "RPBE": 2.97}, {"member": "Σ7 (21-30)[0001] symmetric tilt boundary", "note": "For Na as an interstitial, or on a site beside an interstitial Ru atom, at the boundary: in this narrow cell it can travel through its periodic image, by a closed row of displaced atoms or by leaving a part of itself behind, which is no lone defect's route. Such forms, and the hops whose proposed paths do so, were set aside. ", "r²SCAN": 3.82, "PBEsol": 3.87, "RPBE": 3.68}], "agreement": {"margin": 0.05, "all methods": {"on_each_member's_sign": {"agree": 5, "disagree": 0}, "on_each_pair's_order": {"agree": 9, "disagree": 0, "too_close_to_tell": 1}}, "PBEsol against r²SCAN": {"on_each_member's_sign": {"agree": 5, "disagree": 0}, "on_each_pair's_order": {"agree": 9, "disagree": 0, "too_close_to_tell": 1}, "mean_difference": 0.192, "mean_absolute_difference_as_percent_of_the_mean_size": 5.5, "mean_absolute_difference_in_changes_between_members_as_percent_of_their_mean_size": 33.8}, "RPBE against r²SCAN": {"on_each_member's_sign": {"agree": 5, "disagree": 0}, "on_each_pair's_order": {"agree": 9, "disagree": 0, "too_close_to_tell": 1}, "mean_difference": -0.226, "mean_absolute_difference_as_percent_of_the_mean_size": 6.4, "mean_absolute_difference_in_changes_between_members_as_percent_of_their_mean_size": 21.1}}}, {"quantity": "segregation energy of the lowest state, in eV (negative where it's bound)", "methods_and_checks": ["r²SCAN forms and saddles in the DFT code, from a learned potential's search, with the other methods as single points on those structures, scaled to their own lattices. They're at 0 K, with one defect in a small periodic cell. Each activation energy counts from the lowest state in its own cell, so a boundary that binds the mover can have a higher one than the crystal and still carry more. H, B, C, N and O were made to travel only as interstitials. This sort missed its lab check, of activation energies in metals. Differences between guests in one metal were off by 0.41 eV, or 148% of their measured size. Differences between metals' self-diffusion were off by 0.50 eV, or 54% of their measured size. Most guests' measurements are of the triple product, which includes segregation, and were compared with the route's top over the guest in the perfect crystal. The median of three of our higher-energy boundaries stood for a polycrystal. Each was taken in its easiest direction, though a real polycrystal needs the harder ones too."], "members": [{"member": "(10-11)[1-210] symmetric tilt boundary", "r²SCAN": -0.48, "PBEsol": -0.48, "RPBE": -0.47}, {"member": "(11-22)[1-100] symmetric tilt boundary", "r²SCAN": -0.59, "PBEsol": -0.61, "RPBE": -0.58}, {"member": "(10-12)[1-210] symmetric tilt boundary", "r²SCAN": -0.97, "PBEsol": -0.97, "RPBE": -0.96}, {"member": "(11-21)[1-100] symmetric tilt boundary", "r²SCAN": -0.78, "PBEsol": -0.8, "RPBE": -0.72}, {"member": "Σ7 (21-30)[0001] symmetric tilt boundary", "note": "For Na as an interstitial, or on a site beside an interstitial Ru atom, at the boundary: in this narrow cell it can travel through its periodic image, by a closed row of displaced atoms or by leaving a part of itself behind, which is no lone defect's route. Such forms, and the hops whose proposed paths do so, were set aside. ", "r²SCAN": -2.32, "PBEsol": -2.31, "RPBE": -2.23}], "agreement": {"margin": 0.05, "all methods": {"on_each_member's_sign": {"agree": 5, "disagree": 0}, "on_each_pair's_order": {"agree": 10, "disagree": 0}}, "PBEsol against r²SCAN": {"on_each_member's_sign": {"agree": 5, "disagree": 0}, "on_each_pair's_order": {"agree": 10, "disagree": 0}, "mean_difference": -0.006, "mean_absolute_difference_as_percent_of_the_mean_size": 1.0, "mean_absolute_difference_in_changes_between_members_as_percent_of_their_mean_size": 2.0}, "RPBE against r²SCAN": {"on_each_member's_sign": {"agree": 5, "disagree": 0}, "on_each_pair's_order": {"agree": 10, "disagree": 0}, "mean_difference": 0.036, "mean_absolute_difference_as_percent_of_the_mean_size": 3.5, "mean_absolute_difference_in_changes_between_members_as_percent_of_their_mean_size": 5.2}}}, {"quantity": "activation energy in the easiest direction less the perfect crystal's, in eV", "methods_and_checks": ["r²SCAN forms and saddles in the DFT code, from a learned potential's search, with the other methods as single points on those structures, scaled to their own lattices. They're at 0 K, with one defect in a small periodic cell. Each activation energy counts from the lowest state in its own cell, so a boundary that binds the mover can have a higher one than the crystal and still carry more. H, B, C, N and O were made to travel only as interstitials. This sort missed its lab check, of activation energies in metals. Differences between guests in one metal were off by 0.41 eV, or 148% of their measured size. Differences between metals' self-diffusion were off by 0.50 eV, or 54% of their measured size. Most guests' measurements are of the triple product, which includes segregation, and were compared with the route's top over the guest in the perfect crystal. The median of three of our higher-energy boundaries stood for a polycrystal. Each was taken in its easiest direction, though a real polycrystal needs the harder ones too."], "members": [{"member": "(10-11)[1-210] symmetric tilt boundary", "r²SCAN": -1.18, "PBEsol": -1.26, "RPBE": -1.08}, {"member": "(11-22)[1-100] symmetric tilt boundary", "r²SCAN": -1.08, "PBEsol": -1.16, "RPBE": -0.99}, {"member": "(10-12)[1-210] symmetric tilt boundary", "r²SCAN": -1.08, "PBEsol": -1.11, "RPBE": -1.02}, {"member": "(11-21)[1-100] symmetric tilt boundary", "r²SCAN": -1.41, "PBEsol": -1.45, "RPBE": -1.31}, {"member": "Σ7 (21-30)[0001] symmetric tilt boundary", "note": "For Na as an interstitial, or on a site beside an interstitial Ru atom, at the boundary: in this narrow cell it can travel through its periodic image, by a closed row of displaced atoms or by leaving a part of itself behind, which is no lone defect's route. Such forms, and the hops whose proposed paths do so, were set aside. ", "r²SCAN": -0.8, "PBEsol": -1.04, "RPBE": -0.61}], "agreement": {"margin": 0.05, "all methods": {"on_each_member's_sign": {"agree": 5, "disagree": 0}, "on_each_pair's_order": {"agree": 9, "disagree": 0, "too_close_to_tell": 1}}, "PBEsol against r²SCAN": {"on_each_member's_sign": {"agree": 5, "disagree": 0}, "on_each_pair's_order": {"agree": 9, "disagree": 0, "too_close_to_tell": 1}, "mean_difference": -0.094, "mean_absolute_difference_as_percent_of_the_mean_size": 8.5, "mean_absolute_difference_in_changes_between_members_as_percent_of_their_mean_size": 34.8}, "RPBE against r²SCAN": {"on_each_member's_sign": {"agree": 5, "disagree": 0}, "on_each_pair's_order": {"agree": 9, "disagree": 0, "too_close_to_tell": 1}, "mean_difference": 0.108, "mean_absolute_difference_as_percent_of_the_mean_size": 9.7, "mean_absolute_difference_in_changes_between_members_as_percent_of_their_mean_size": 20.5}}}, {"quantity": "activation energy of that mover's dilute flux in the easiest direction less the perfect crystal's, in eV (with the segregation energy counted)", "methods_and_checks": ["r²SCAN forms and saddles in the DFT code, from a learned potential's search, with the other methods as single points on those structures, scaled to their own lattices. They're at 0 K, with one defect in a small periodic cell. Each activation energy counts from the lowest state in its own cell, so a boundary that binds the mover can have a higher one than the crystal and still carry more. H, B, C, N and O were made to travel only as interstitials. This sort missed its lab check, of activation energies in metals. Differences between guests in one metal were off by 0.41 eV, or 148% of their measured size. Differences between metals' self-diffusion were off by 0.50 eV, or 54% of their measured size. Most guests' measurements are of the triple product, which includes segregation, and were compared with the route's top over the guest in the perfect crystal. The median of three of our higher-energy boundaries stood for a polycrystal. Each was taken in its easiest direction, though a real polycrystal needs the harder ones too."], "members": [{"member": "(10-11)[1-210] symmetric tilt boundary", "r²SCAN": -1.66, "PBEsol": -1.74, "RPBE": -1.55}, {"member": "(11-22)[1-100] symmetric tilt boundary", "r²SCAN": -1.67, "PBEsol": -1.77, "RPBE": -1.57}, {"member": "(10-12)[1-210] symmetric tilt boundary", "r²SCAN": -2.05, "PBEsol": -2.09, "RPBE": -1.97}, {"member": "(11-21)[1-100] symmetric tilt boundary", "r²SCAN": -2.19, "PBEsol": -2.25, "RPBE": -2.04}, {"member": "Σ7 (21-30)[0001] symmetric tilt boundary", "note": "For Na as an interstitial, or on a site beside an interstitial Ru atom, at the boundary: in this narrow cell it can travel through its periodic image, by a closed row of displaced atoms or by leaving a part of itself behind, which is no lone defect's route. Such forms, and the hops whose proposed paths do so, were set aside. ", "r²SCAN": -3.12, "PBEsol": -3.35, "RPBE": -2.84}], "agreement": {"margin": 0.05, "all methods": {"on_each_member's_sign": {"agree": 5, "disagree": 0}, "on_each_pair's_order": {"agree": 9, "disagree": 0, "too_close_to_tell": 1}}, "PBEsol against r²SCAN": {"on_each_member's_sign": {"agree": 5, "disagree": 0}, "on_each_pair's_order": {"agree": 9, "disagree": 0, "too_close_to_tell": 1}, "mean_difference": -0.102, "mean_absolute_difference_as_percent_of_the_mean_size": 4.8, "mean_absolute_difference_in_changes_between_members_as_percent_of_their_mean_size": 12.2}, "RPBE against r²SCAN": {"on_each_member's_sign": {"agree": 5, "disagree": 0}, "on_each_pair's_order": {"agree": 9, "disagree": 0, "too_close_to_tell": 1}, "mean_difference": 0.144, "mean_absolute_difference_as_percent_of_the_mean_size": 6.7, "mean_absolute_difference_in_changes_between_members_as_percent_of_their_mean_size": 13.1}}}]}